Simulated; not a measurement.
{"formula": "HfPN3", "space_group": "C2/c", "property": "phonon spectrum", "method": {"name": "harmonic phonons by finite displacements in r²SCAN", "program": "The DFT code for the forces and phonopy 4.13 for the interpolation, with our own scripts for the force constants and sums", "known_error": "In our tests of r²SCAN on insulators without moments, the highest optical frequency at Γ, without any longitudinal shift, was typically 1.3% from the measured one (91 crystals) and the entropy at 298 K 1.2% (62), with nine in ten within about 6 and 4%, but one soft polar mode was 30% too low."}, "notes": ["The force constants are from frozen waves at 6 distinct wavevectors, on a superlattice that is at least 10 Å across.", "The LO–TO splitting is from Born charges and ε∞ found by perturbation theory with r²SCAN.", "The optical frequencies at Γ are without the shift of the longitudinal modes.", "The sums over the modes are given whether or not the crystal survives to each temperature, and leave out anharmonicity and thermal expansion.", "An instability between the calculated wavevectors could be missed, as could a weak one to a uniform strain.", "The Debye temperature is that of a Debye spectrum with the same mean frequency, and can lie far from the usual one, which rests on the sound waves.", "The dispersion's lines are in the reciprocal axes of the conventional cell, and run from Γ up to the wave that doubles the primitive cell. A point with * is interpolated, which is least sure for the lowest branches, and can make a real mode imaginary. At ζ = 0 the longitudinal modes have their shift for that direction.", "Wavevectors q are in the reciprocal axes of the conventional cell.", "The values leave out spin–orbit coupling.", "The remaining notes are on the crystal's structure and ground state.", "The gap in r²SCAN is typically 20 to 30% too narrow, by our tests."], "caution": "The crystal's structure or ground state is in some doubt; see the notes after the results.", "structure": {"cell": {"a": 9.774, "b": 8.764, "c": 5.234, "beta": 105.22}, "sites": [["Hf", "4e", 0, 0.1021, 0.25], ["Hf", "4e", 0, 0.6748, 0.25], ["P", "8f", 0.2095, 0.4068, 0.2553], ["N", "8f", 0.1202, 0.1048, 0.6546], ["N", "8f", 0.1282, 0.2561, 0.1327], ["N", "8f", 0.1428, 0.4677, 0.5044]], "relaxed_in": "r²SCAN", "starting_structure": "a guess, made by putting other elements into another crystal's structure, and relaxing or resizing it with learned potentials"}, "values": {"has_imaginary_modes": false, "highest_frequency_cm-1": 1199, "optical_frequencies_at_gamma_cm-1": [79, 91, 103, 123, 137, 148, 158, 162, 176, 194, 203, 219, 239, 257, 308, 331, 333, 356, 359, 360, 394, 405, 417, 419, 422, 436, 451, 470, 471, 495, 536, 556, 560, 571, 583, 598, 612, 635, 658, 659, 661, 666, 689, 700, 715, 858, 872, 924, 947, 947, 965, 990, 1018, 1068, 1088, 1106, 1108], "highest_longitudinal_frequency_at_gamma_cm-1": 1162, "frequencies_at_zone_boundary_cm-1": {"q = (1/2, 1/2, 1/2)": [74, 84, 94, 98, 107, 107, 114, 120, 165, 169, 196, 202, 265, 268, 278, 286, 324, 338, 339, 344, 348, 352, 354, 365, 376, 388, 394, 417, 434, 448, 461, 480, 523, 540, 546, 552, 563, 565, 588, 590, 622, 647, 658, 668, 686, 710, 738, 741, 906, 906, 927, 939, 972, 975, 1000, 1012, 1070, 1083, 1108, 1124], "q = (1/2, 1/2, 0)": [74, 85, 88, 89, 96, 102, 125, 140, 157, 161, 172, 172, 185, 211, 224, 248, 291, 295, 349, 357, 359, 364, 373, 385, 404, 412, 414, 417, 439, 444, 471, 472, 514, 541, 546, 577, 579, 587, 598, 613, 620, 627, 654, 672, 693, 699, 701, 722, 861, 871, 929, 937, 980, 980, 1024, 1025, 1071, 1080, 1107, 1173], "q = (0, 0, 1/2)": [79, 79, 83, 83, 98, 98, 116, 116, 167, 167, 190, 190, 264, 264, 280, 280, 320, 320, 326, 326, 353, 353, 372, 372, 377, 377, 398, 398, 446, 446, 481, 481, 517, 517, 553, 553, 561, 561, 601, 601, 648, 648, 661, 661, 713, 713, 726, 726, 914, 914, 920, 920, 989, 989, 1002, 1002, 1082, 1082, 1095, 1095], "q = (1, 0, 0)": [79, 81, 82, 90, 98, 130, 146, 147, 157, 168, 176, 180, 188, 194, 221, 256, 264, 321, 356, 367, 371, 371, 378, 395, 403, 412, 419, 425, 428, 429, 452, 478, 493, 522, 544, 584, 590, 591, 598, 606, 607, 625, 647, 671, 682, 689, 728, 732, 862, 872, 927, 957, 974, 974, 985, 1067, 1069, 1082, 1086, 1199], "q = (1, 0, 1/2)": [84, 84, 102, 102, 115, 115, 120, 120, 157, 157, 217, 217, 269, 269, 278, 278, 326, 326, 336, 336, 357, 357, 373, 373, 383, 383, 414, 414, 438, 438, 461, 461, 535, 535, 543, 543, 570, 570, 600, 600, 614, 614, 657, 657, 689, 689, 746, 746, 909, 909, 916, 916, 987, 987, 1010, 1010, 1078, 1078, 1122, 1122]}, "dispersion_cm-1": {"(ζ, 0, 0)": {"ζ = 0": [0, 0, 0, 79, 91, 104, 123, 137, 148, 158, 162, 176, 193, 203, 219, 239, 286, 308, 333, 333, 359, 360, 379, 394, 417, 419, 422, 426, 436, 451, 470, 471, 506, 536, 556, 560, 571, 583, 599, 613, 635, 658, 659, 661, 689, 690, 700, 715, 862, 872, 924, 947, 965, 990, 1018, 1062, 1068, 1106, 1108, 1161], "ζ = 1/2*": [61, 62, 80, 92, 97, 115, 132, 139, 155, 159, 168, 177, 184, 202, 216, 253, 282, 301, 349, 349, 355, 359, 390, 392, 404, 418, 420, 425, 432, 450, 461, 487, 495, 535, 540, 573, 578, 584, 598, 610, 626, 634, 656, 664, 686, 691, 718, 721, 862, 872, 930, 940, 977, 986, 1000, 1065, 1069, 1087, 1097, 1183], "ζ = 1": [79, 81, 82, 90, 98, 130, 146, 147, 157, 168, 176, 180, 188, 194, 221, 256, 264, 321, 356, 367, 371, 371, 378, 395, 403, 412, 419, 425, 428, 429, 452, 478, 493, 522, 544, 584, 590, 591, 598, 606, 607, 625, 647, 671, 682, 689, 728, 732, 862, 872, 927, 957, 974, 974, 985, 1067, 1069, 1082, 1086, 1199]}, "(0, ζ, 0)": {"ζ = 0": [0, 0, 0, 79, 91, 103, 123, 137, 149, 158, 162, 176, 193, 203, 239, 257, 267, 308, 331, 333, 356, 360, 387, 394, 405, 417, 419, 423, 436, 459, 470, 474, 495, 536, 560, 571, 583, 599, 612, 612, 652, 658, 661, 666, 671, 691, 700, 715, 858, 872, 924, 947, 965, 986, 994, 1018, 1068, 1088, 1106, 1160], "ζ = 1/2*": [70, 72, 86, 95, 98, 106, 118, 145, 152, 161, 165, 170, 193, 211, 218, 265, 268, 321, 347, 358, 358, 364, 384, 390, 405, 409, 415, 418, 434, 439, 450, 476, 511, 546, 546, 576, 585, 588, 592, 612, 617, 634, 669, 679, 681, 691, 707, 726, 860, 871, 925, 951, 969, 983, 988, 1039, 1070, 1084, 1100, 1176], "ζ = 1": [79, 81, 82, 90, 98, 130, 146, 147, 157, 168, 176, 180, 188, 194, 221, 256, 264, 321, 356, 367, 371, 371, 378, 395, 403, 412, 419, 425, 428, 429, 452, 478, 493, 522, 544, 584, 590, 591, 598, 606, 607, 625, 647, 671, 682, 689, 728, 732, 862, 872, 927, 957, 974, 974, 985, 1067, 1069, 1082, 1086, 1199]}, "(0, 0, ζ)": {"ζ = 0": [0, 0, 0, 79, 91, 104, 123, 137, 148, 162, 176, 190, 193, 203, 219, 239, 257, 308, 333, 336, 359, 360, 364, 394, 412, 417, 419, 422, 436, 451, 470, 471, 536, 538, 556, 560, 583, 599, 608, 635, 658, 659, 661, 663, 689, 700, 700, 715, 872, 890, 924, 947, 965, 990, 1014, 1018, 1068, 1098, 1106, 1108], "ζ = 1/4*": [52, 61, 85, 88, 94, 110, 123, 125, 143, 153, 181, 201, 230, 240, 251, 264, 272, 317, 329, 336, 339, 359, 368, 376, 396, 402, 406, 423, 440, 451, 452, 488, 523, 544, 546, 571, 577, 594, 600, 608, 620, 656, 659, 667, 704, 711, 711, 731, 887, 899, 926, 939, 972, 992, 1003, 1017, 1072, 1093, 1101, 1101], "ζ = 1/2": [79, 79, 83, 83, 98, 98, 116, 116, 167, 167, 190, 190, 264, 264, 280, 280, 320, 320, 326, 326, 353, 353, 372, 372, 377, 377, 398, 398, 446, 446, 481, 481, 517, 517, 553, 553, 561, 561, 601, 601, 648, 648, 661, 661, 713, 713, 726, 726, 914, 914, 920, 920, 989, 989, 1002, 1002, 1082, 1082, 1095, 1095]}}, "density_of_states": {"bin_width_cm-1": 100, "percent_of_modes": [7, 12, 9, 14, 11, 11, 11, 5, 2, 9, 6, 3]}, "mean_frequency_cm-1": 511, "mean_frequency_by_element_cm-1": {"Hf": 146, "P": 562, "N": 615}, "debye_temperature_of_the_mean_frequency_K": 980, "widest_gap_cm-1": 106, "branch_groups": [{"branches": 48, "range_cm-1": [0, 752], "kinetic_energy_percent": {"N": 55, "Hf": 25, "P": 20}}, {"branches": 12, "range_cm-1": [858, 1199], "kinetic_energy_percent": {"N": 81, "P": 19}}], "zero_point_energy_meV_per_atom": 95.0, "vibrational_free_energy_meV_per_atom": {"50 K": 95, "100 K": 94, "200 K": 87, "298 K": 75, "600 K": 8, "1000 K": -133}, "vibrational_entropy_J_per_K_mol_atoms": {"50 K": 1.0, "100 K": 3.5, "200 K": 9.1, "298 K": 14.5, "600 K": 27.7, "1000 K": 39.2}, "isochoric_heat_capacity_J_per_K_mol_atoms": {"50 K": 2.2, "100 K": 5.4, "200 K": 11.4, "298 K": 15.6, "600 K": 21.4, "1000 K": 23.5}, "isochoric_specific_heat_at_298_K_J_per_g_K": 0.31, "mean_on_site_force_constant_N_per_m": {"Hf": 316, "P": 707, "N": 373}, "rms_displacement_along_one_axis_at_298_K_Å": {"Hf": 0.06, "P": 0.051, "N": 0.065}, "rms_displacement_along_one_axis_at_0_K_Å": {"Hf": 0.028, "P": 0.036, "N": 0.05}, "rms_displacement_by_axis_at_298_K_Å": {"Hf": {"a": 0.069, "b": 0.056, "c": 0.055}, "P": {"a": 0.049, "b": 0.054, "c": 0.051}, "N": {"a": 0.062, "b": 0.068, "c": 0.064}}}, "ground_state": {"method": "r²SCAN", "program": "dft", "energy_above_hull_meV_per_atom": 0, "magnetic_order": "none"}, "notes_on_the_results": {"notes": ["The zone's boundary is listed only where a wave doubles the cell. The softest mode there has 93% of its kinetic energy on Hf. Hf moves furthest.", "The remaining notes are on the crystal's structure and ground state.", "Started from a learned potential's guess instead, DFT relaxes the crystal into another form, with space group C2/c and 11.52 Å³ per atom, which is 8 meV per atom lower, and which the energy above the hull doesn't count."]}, "run_times": {"this_property": ["r²SCAN single point (20 atoms, 96 k-points): 28 s on 4 vCPUs (AMD EPYC).", "r²SCAN single point, 138 runs: from 8 s (20 atoms, 96 k-points) to 40 s (40 atoms, 48 k-points) on 16 vCPUs, summing to 58 min.", "r²SCAN DFPT permittivity and Born charges with their ground state (20 atoms, 48 k-points, further k-points of its own for the field's response): 21 s on 16 vCPUs (AMD EPYC).", "phonopy, phonon spectrum and thermal properties from given force constants (20 atoms): 10 s on 4 vCPUs (AMD EPYC).", "phonopy, phonon density of states from given force constants (20 atoms): 4 s on 4 vCPUs (AMD EPYC).", "phonopy, phonon dispersion from given force constants (20 atoms): 2 s on 4 vCPUs (AMD EPYC).", "Together these used 16 vCPU-hours."]}}